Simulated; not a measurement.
{"series": "Grain boundaries in Al3Sc (L12): symmetric tilt about [11-2]", "what_changes": "the tilt angle, which is 0° on (1-10)", "about": "These values are gathered from the members' own records, and the series may have further members that aren't given here. A pair of members is compared in the methods that have both. The methods disagree on it if two put it in opposite orders, each by more than any stated margin, and it's otherwise too close to tell if one is within that margin. Signs are counted likewise. A percentage is null where the mean size is within the margin. Agreement between methods doesn't show that they're right.", "quantities": [{"quantity": "the boundary's energy, in J/m²", "methods_and_checks": ["DFT at 0 K in the DFT code, on the lowest form that a search with potentials found, but for any that was set aside. r²SCAN relaxed it, and PBEsol and RPBE are single points, scaled to their own bulk volumes. The boundary has the crystal's own composition. The parted faces keep the boundary's repeat, with no larger reconstruction, and may keep part of the boundary. A larger repeat or a further search may find a weaker cut. Our energies of conducting compounds' boundaries have no lab check, as we found no usable measurement."], "members": [{"member": "44.4°, Σ21 (4-21)[11-2] symmetric tilt boundary", "r²SCAN": 1.068, "PBEsol": 1.024, "RPBE": 0.888}, {"member": "63.0°, Σ11 (113)[1-10] symmetric tilt boundary", "r²SCAN": 0.538, "PBEsol": 0.504, "RPBE": 0.435}, {"member": "78.5°, Σ15 (5-12)[11-2] symmetric tilt boundary", "r²SCAN": 1.057, "PBEsol": 1.02, "RPBE": 0.885}, {"member": "101.5°, Σ5 (210)[001] symmetric tilt boundary", "r²SCAN": 0.9, "PBEsol": 0.964, "RPBE": 0.788}, {"member": "122.9°, Σ35 (513)[11-2] symmetric tilt boundary", "r²SCAN": 1.057, "PBEsol": 1.006, "RPBE": 0.875}, {"member": "135.6°, Σ7 (321)[-111] symmetric tilt boundary", "r²SCAN": 1.118, "PBEsol": 1.104, "RPBE": 0.938}, {"member": "149.6°, Σ29 (423)[11-2] symmetric tilt boundary", "r²SCAN": 1.046, "PBEsol": 1.025, "RPBE": 0.88}, {"member": "180.0°, Σ3 (111)[1-10] symmetric tilt boundary", "r²SCAN": 0.066, "PBEsol": 0.074, "RPBE": 0.059}], "agreement": {"margin": 0.02, "all methods": {"on_each_member's_sign": {"agree": 8, "disagree": 0}, "on_each_pair's_order": {"agree": 22, "disagree": 0, "too_close_to_tell": 6}}, "PBEsol against r²SCAN": {"on_each_member's_sign": {"agree": 8, "disagree": 0}, "on_each_pair's_order": {"agree": 22, "disagree": 0, "too_close_to_tell": 6}, "mean_difference": -0.0161, "mean_absolute_difference_as_percent_of_the_mean_size": 4.0, "mean_absolute_difference_in_changes_between_members_as_percent_of_their_mean_size": 10.9}, "RPBE against r²SCAN": {"on_each_member's_sign": {"agree": 8, "disagree": 0}, "on_each_pair's_order": {"agree": 22, "disagree": 0, "too_close_to_tell": 6}, "mean_difference": -0.138, "mean_absolute_difference_as_percent_of_the_mean_size": 16.1, "mean_absolute_difference_in_changes_between_members_as_percent_of_their_mean_size": 17.3}}}, {"quantity": "the work of separation, in J/m²", "methods_and_checks": ["DFT at 0 K in the DFT code, on the lowest form that a search with potentials found, but for any that was set aside. r²SCAN relaxed it, and PBEsol and RPBE are single points, scaled to their own bulk volumes. The boundary has the crystal's own composition. The parted faces keep the boundary's repeat, with no larger reconstruction, and may keep part of the boundary. A larger repeat or a further search may find a weaker cut. Our energies of conducting compounds' boundaries have no lab check, as we found no usable measurement."], "members": [{"member": "44.4°, Σ21 (4-21)[11-2] symmetric tilt boundary", "r²SCAN": 2.17, "PBEsol": 2.35, "RPBE": 1.84}, {"member": "63.0°, Σ11 (113)[1-10] symmetric tilt boundary", "r²SCAN": 2.57, "PBEsol": 2.74, "RPBE": 2.17}, {"member": "78.5°, Σ15 (5-12)[11-2] symmetric tilt boundary", "r²SCAN": 2.15, "PBEsol": 2.34, "RPBE": 1.81}, {"member": "101.5°, Σ5 (210)[001] symmetric tilt boundary", "r²SCAN": 2.28, "PBEsol": 2.36, "RPBE": 1.89}, {"member": "122.9°, Σ35 (513)[11-2] symmetric tilt boundary", "r²SCAN": 2.25, "PBEsol": 2.44, "RPBE": 1.91}, {"member": "135.6°, Σ7 (321)[-111] symmetric tilt boundary", "r²SCAN": 2.06, "PBEsol": 2.24, "RPBE": 1.74}, {"member": "149.6°, Σ29 (423)[11-2] symmetric tilt boundary", "r²SCAN": 2.06, "PBEsol": 2.21, "RPBE": 1.72}, {"member": "180.0°, Σ3 (111)[1-10] symmetric tilt boundary", "r²SCAN": 2.64, "PBEsol": 2.74, "RPBE": 2.15}], "agreement": {"margin": 0.04, "all methods": {"on_each_member's_sign": {"agree": 8, "disagree": 0}, "on_each_pair's_order": {"agree": 22, "disagree": 0, "too_close_to_tell": 6}}, "PBEsol against r²SCAN": {"on_each_member's_sign": {"agree": 8, "disagree": 0}, "on_each_pair's_order": {"agree": 22, "disagree": 0, "too_close_to_tell": 6}, "mean_difference": 0.155, "mean_absolute_difference_as_percent_of_the_mean_size": 6.8, "mean_absolute_difference_in_changes_between_members_as_percent_of_their_mean_size": 18.6}, "RPBE against r²SCAN": {"on_each_member's_sign": {"agree": 8, "disagree": 0}, "on_each_pair's_order": {"agree": 24, "disagree": 0, "too_close_to_tell": 4}, "mean_difference": -0.369, "mean_absolute_difference_as_percent_of_the_mean_size": 16.2, "mean_absolute_difference_in_changes_between_members_as_percent_of_their_mean_size": 23.9}}}, {"quantity": "the excess volume, in Å³/Å²", "methods_and_checks": ["DFT at 0 K in the DFT code, on the lowest form that a search with potentials found, but for any that was set aside. r²SCAN relaxed it, and PBEsol and RPBE are single points, scaled to their own bulk volumes. The boundary has the crystal's own composition. The parted faces keep the boundary's repeat, with no larger reconstruction, and may keep part of the boundary. A larger repeat or a further search may find a weaker cut. Our energies of conducting compounds' boundaries have no lab check, as we found no usable measurement."], "members": [{"member": "44.4°, Σ21 (4-21)[11-2] symmetric tilt boundary", "r²SCAN": 0.47}, {"member": "63.0°, Σ11 (113)[1-10] symmetric tilt boundary", "r²SCAN": 0.29}, {"member": "78.5°, Σ15 (5-12)[11-2] symmetric tilt boundary", "r²SCAN": 0.44}, {"member": "101.5°, Σ5 (210)[001] symmetric tilt boundary", "r²SCAN": 0.41}, {"member": "122.9°, Σ35 (513)[11-2] symmetric tilt boundary", "r²SCAN": 0.42}, {"member": "135.6°, Σ7 (321)[-111] symmetric tilt boundary", "r²SCAN": 0.48}, {"member": "149.6°, Σ29 (423)[11-2] symmetric tilt boundary", "r²SCAN": 0.35}, {"member": "180.0°, Σ3 (111)[1-10] symmetric tilt boundary", "r²SCAN": -0.05}]}]}